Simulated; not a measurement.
{"material": "Pnma MoO₃(100) on P2₁/c La₂SiO₅(100)", "family": "junctions of semiconductors and insulators", "design": {"substrate": "La2SiO5", "film": "MoO3", "fit": 1}, "method": "One abrupt interface between two stoichiometric slabs in vacuum, at 0 K, with the film strained to the substrate. Indices are on the axes of each space group's standard setting. Each crystal was relaxed beforehand in r²SCAN+rVV10 in VASP. The learned potential PET-MAD ranked its faces and endings, and with D3 chose the arrangement, and but for magnetic metals and some other magnets set the film's thinning and inner displacements and each slab's far face, which DFT holds as they are. r²SCAN+rVV10 in our DFT code (PAW, 480 eV, dipole correction) relaxed up to 6 Å on each side of the interface, and the same atoms of each slab alone, for up to three pairs of endings. The values are those of the pair with the highest work of separation less the cost of its two cuts, which is the potential's less what the bare slabs gain in DFT. Band edges are those of the unstrained bulk crystals in HSE06, plus any spin–orbit shift from r²SCAN in VASP, lined up by the atoms' potentials in each slab's middle, and followed to the interface along any field there.", "check_against_measurements": {"summary": "The valence offsets were compared with published measurements on 103 pairs, whatever face was measured, and the conduction offsets on 40, many of them derived from measured gaps. They were 0.91 and 0.93 eV off (root mean square). Half of the valence offsets were within 0.38 eV, but 19 missed by over 1 eV, and the worst by 3.9 eV. Sorted afterwards, those with a face that is said to be made neutral by a partly filled plane, or with a warning of a field, did no better than predicting no change, and those with a gap of over 6 eV were about 1.2 eV off. The work and the dipole are unchecked. About a fifth of the library was added after this comparison: most of its magnets, ordered alloys and semimetals, every crystal of over 24 atoms, and those with Pr, Nd or a noble gas.", "properties": {"valence offset": {"bar": "missed, with a mean error in a change of 0.92 eV, against a bar of 0.35 and 1.76 for predicting no change", "least_change_taken_as_resolved": "0.95 eV"}, "conduction offset": {"bar": "missed, with a mean error in a change of 0.70 eV, against a bar of 0.35 and 1.42 for predicting no change", "least_change_taken_as_resolved": "0.95 eV"}}}, "warnings": ["Only those faces of La₂SiO₅ that have small cells were tried, so it may have one of lower energy.", "Nothing tests how far the two crystals would react in time, or whether this interface could be grown. Other faces, endings or oxygen contents can give very different values."], "caution": "Some of these results are doubtful; see the notes after them.", "substrate": {"formula": "La2SiO5", "space_group": "P2_1/c", "lattice_lengths_A": [9.279, 7.502, 7.012], "face": "(100)", "cells_in_the_ending": 1, "outer_planes_before_relaxing": "La₂O₂, O₂ at 0.4 Å, Si₂O₂ at 1.0 Å, O₄ at 2.6 Å", "on_the_relaxed_bare_face": "each element's outermost atom lies at a depth of 0.0 Å for O, 0.1 Å for La and 0.6 Å for Si", "hse06_gap_eV": 6.24, "r2scan_rvv10_gap_without_spin_orbit_coupling_eV": 5.07, "spin_orbit_coupling_included": true, "bare_ionisation_energy_eV": 6.05, "bare_electron_affinity_eV": -0.2}, "film": {"formula": "MoO3", "space_group": "Pnma", "lattice_lengths_A": [13.616, 3.687, 3.901], "face": "(100)", "cells_in_the_ending": 1, "outer_planes_before_relaxing": "O, MoO at 1.8 Å, O at 2.2 Å", "on_the_relaxed_bare_face": "each element's outermost atom lies at a depth of 0.0 Å for O and 1.6 Å for Mo", "note": "The lattice lengths are the unstrained crystal's, and the bare levels the strained film's.", "hse06_gap_eV": 3.2, "r2scan_rvv10_gap_without_spin_orbit_coupling_eV": 2.25, "spin_orbit_coupling_included": true, "bare_ionisation_energy_eV": 9.57, "bare_electron_affinity_eV": 6.37}, "fit": "4 cells of MoO₃(100) on 1 of La₂SiO₅(100), with [010] along [001], in 52.6 Å² and 192 atoms; the film is strained by −3.9% and −4.9% in the plane and +6.3% along its normal", "values": {"valence_offset_eV": -1.93, "conduction_offset_eV": -4.97, "work_of_separation_J_per_m2": 0.42, "shortest_distance_across_A": 2.72, "interface_dipole_eV": 1.59, "alignment": "staggered (type II), with the lower conduction edge in MoO₃ and the higher valence edge in La₂SiO₅"}, "standard_errors": {}, "definitions": {"valence_offset_eV": "The film's valence edge less the substrate's.", "conduction_offset_eV": "The film's conduction edge less the substrate's.", "work_of_separation_J_per_m2": "The energy to part the interface into two relaxed slabs, with the film still strained.", "shortest_distance_across_A": "The shortest distance between an atom of the substrate and one of the film.", "interface_dipole_eV": "How far joining raises the film's levels against the substrate's, from where a common vacuum level puts them."}, "search": ["the learned potential PET-MAD, with D3's dispersion, relaxed 32 placings, and has a work of separation of 0.83 J/m² for this one", "La₂SiO₅ ends, before relaxing and in one cell of its face, in La₂O₂, O₂ at 0.4 Å, Si₂O₂ at 1.0 Å, O₄ at 2.6 Å", "MoO₃ ends, before relaxing and in one cell of its face, in O, MoO at 1.8 Å, O at 2.2 Å"], "other_endings": [], "bonding": "shortest distance across 2.72 Å (O–La, the film's atom first); contacts within 1.17 times their covalent radii and 0.7 Å of both atoms' shortest: O–La 5.7 per nm² at 2.72–3.09 Å", "structure": {"cell_A": [[7.012, 0.0, 0.0], [0.0, 7.502, 0.0], [0.0, 0.0, 61.44]], "symbols": "O O La La O O Si Si O O O O O O La La La La O O O O O O Si Si O O La La O O O O La La O O Si Si O O O O O O La La La La O O O O O O Si Si O O La La O O O O La La O O Si Si O O O O O O La La La La O O O O O O Si Si O O La La O O O Mo O O O O Mo O O Mo O O O O Mo O O Mo O O O O Mo O O Mo O O O O Mo O O Mo O O O O Mo O O Mo O O O O Mo O O Mo O O O O Mo O O Mo O O O O Mo O O Mo O O O O Mo O O Mo O O O O Mo O O Mo O O O O Mo O O Mo O O O O Mo O", "substrate_atoms": 96, "positions_from_the_learned_potential_A": [[3.19, 2.06, 6.82], [6.69, 1.68, 6.83], [3.08, 4.42, 6.8], [6.58, 6.83, 6.8], [5.38, 4.18, 6.78], [1.88, 7.06, 6.78], [3.0, 0.57, 7.41], [6.5, 3.17, 7.41], [0.81, 4.18, 7.45], [4.32, 7.07, 7.45], [2.75, 0.82, 9.05], [6.26, 2.93, 9.06], [3.13, 4.63, 9.05], [6.64, 6.61, 9.05], [0.79, 4.69, 9.93], [4.3, 6.56, 9.93], [4.02, 2.74, 10.18], [0.52, 1.01, 10.18], [1.76, 2.82, 11.06], [5.26, 0.93, 11.06], [2.02, 6.49, 11.13], [5.53, 4.76, 11.13], [4.12, 3.22, 12.64], [0.61, 0.53, 12.64], [1.83, 6.92, 12.69], [5.33, 4.34, 12.69], [6.6, 3.47, 13.27], [3.09, 0.28, 13.27], [1.92, 2.6, 13.49], [5.43, 1.15, 13.49], [1.59, 5.65, 13.65], [5.09, 5.61, 13.65], [0.29, 1.86, 15.28], [3.79, 1.89, 15.28], [6.96, 4.91, 15.44], [3.46, 6.35, 15.44], [2.29, 4.03, 15.66], [5.79, 7.22, 15.66], [0.05, 0.58, 16.23], [3.55, 3.17, 16.23], [4.77, 4.28, 16.29], [1.26, 6.97, 16.29], [6.86, 0.99, 17.81], [3.36, 2.76, 17.81], [0.12, 4.7, 17.87], [3.62, 6.55, 17.87], [4.86, 4.69, 18.76], [1.36, 6.57, 18.76], [1.06, 2.82, 18.96], [4.57, 0.94, 18.96], [5.81, 2.8, 19.86], [2.3, 0.95, 19.86], [6.07, 6.51, 19.91], [2.57, 4.74, 19.91], [1.16, 3.22, 21.44], [4.66, 0.53, 21.44], [5.88, 6.92, 21.49], [2.37, 4.34, 21.49], [3.64, 3.47, 22.07], [0.13, 0.28, 22.07], [5.97, 2.6, 22.28], [2.47, 1.15, 22.28], [5.64, 5.65, 22.44], [2.13, 5.61, 22.44], [4.34, 1.86, 24.07], [0.83, 1.89, 24.07], [4.0, 4.91, 24.23], [0.5, 6.35, 24.23], [6.34, 4.03, 24.45], [2.83, 7.22, 24.45], [4.1, 0.58, 25.03], [0.59, 3.17, 25.03], [1.8, 4.28, 25.08], [5.31, 6.97, 25.08], [3.9, 1.03, 26.57], [0.39, 2.73, 26.58], [4.18, 4.67, 26.58], [0.67, 6.56, 26.58], [1.9, 4.74, 27.58], [5.41, 6.49, 27.57], [5.12, 2.79, 27.82], [1.61, 0.96, 27.79], [2.8, 2.86, 28.63], [6.32, 0.88, 28.6], [3.16, 6.63, 28.55], [6.66, 4.62, 28.62], [5.1, 3.36, 30.22], [1.61, 0.37, 30.18], [2.94, 6.9, 30.2], [6.45, 4.32, 30.27], [0.57, 3.26, 30.76], [4.1, 0.42, 30.71], [2.87, 3.11, 31.0], [6.4, 0.61, 30.96], [2.76, 5.42, 30.79], [6.3, 5.79, 30.9], [6.7, 3.98, 54.66], [6.7, 3.9, 53.0], [6.71, 2.16, 52.69], [1.45, 4.13, 52.34], [6.7, 0.31, 50.34], [1.44, 2.28, 49.99], [1.45, 0.55, 49.68], [1.45, 0.46, 48.01], [6.71, 2.35, 47.29], [6.71, 2.43, 45.62], [6.71, 0.4, 45.32], [1.45, 2.16, 44.98], [6.7, 2.24, 43.08], [1.44, 4.0, 42.74], [1.44, 1.98, 42.43], [1.44, 2.05, 40.76], [6.7, 3.92, 40.07], [6.72, 3.83, 38.4], [6.93, 2.08, 38.11], [1.44, 4.25, 37.73], [6.7, 0.43, 35.76], [1.73, 2.16, 35.58], [1.45, 0.51, 35.07], [1.28, 0.7, 33.39], [6.7, 0.23, 54.66], [6.7, 0.15, 53.0], [6.71, 5.91, 52.69], [1.45, 0.38, 52.34], [6.7, 4.06, 50.34], [1.44, 6.03, 49.99], [1.45, 4.3, 49.68], [1.45, 4.21, 48.01], [6.71, 6.1, 47.29], [6.71, 6.18, 45.62], [6.71, 4.15, 45.32], [1.45, 5.91, 44.98], [6.7, 5.99, 43.08], [1.44, 0.25, 42.74], [1.44, 5.73, 42.43], [1.44, 5.8, 40.76], [6.7, 0.17, 40.07], [6.69, 0.09, 38.4], [6.5, 5.85, 38.08], [1.46, 0.07, 37.69], [6.71, 3.73, 35.59], [1.17, 5.93, 35.01], [1.45, 4.2, 35.06], [1.67, 3.79, 33.43], [3.2, 3.98, 54.66], [3.2, 3.9, 53.0], [3.2, 2.16, 52.69], [4.95, 4.13, 52.34], [3.2, 0.31, 50.34], [4.95, 2.28, 49.99], [4.96, 0.55, 49.68], [4.96, 0.46, 48.01], [3.21, 2.35, 47.29], [3.21, 2.43, 45.62], [3.2, 0.4, 45.32], [4.96, 2.16, 44.98], [3.2, 2.24, 43.08], [4.95, 4.0, 42.74], [4.95, 1.98, 42.43], [4.95, 2.05, 40.76], [3.19, 3.92, 40.07], [3.18, 3.84, 38.4], [3.0, 2.1, 38.1], [4.96, 3.85, 37.69], [3.2, 7.42, 35.48], [4.65, 2.16, 35.45], [4.95, 0.48, 35.05], [5.16, 0.57, 33.38], [3.2, 0.23, 54.66], [3.2, 0.15, 53.0], [3.2, 5.91, 52.69], [4.95, 0.38, 52.34], [3.2, 4.06, 50.34], [4.95, 6.03, 49.99], [4.96, 4.3, 49.68], [4.96, 4.21, 48.01], [3.21, 6.1, 47.29], [3.21, 6.18, 45.62], [3.2, 4.15, 45.32], [4.96, 5.91, 44.98], [3.2, 5.99, 43.08], [4.95, 0.25, 42.74], [4.95, 5.73, 42.43], [4.95, 5.8, 40.76], [3.19, 0.17, 40.07], [3.21, 0.08, 38.41], [3.42, 5.84, 38.12], [4.94, 0.48, 37.75], [3.19, 4.29, 35.77], [5.22, 5.92, 35.15], [4.95, 4.18, 35.06], [4.77, 3.9, 33.41]], "relaxed_positions_A": [[3.19, 2.06, 6.82], [6.69, 1.68, 6.83], [3.08, 4.42, 6.8], [6.58, 6.83, 6.8], [5.38, 4.18, 6.78], [1.88, 7.06, 6.78], [3.0, 0.57, 7.41], [6.5, 3.17, 7.41], [0.81, 4.18, 7.45], [4.32, 7.07, 7.45], [2.75, 0.82, 9.05], [6.26, 2.93, 9.06], [3.13, 4.63, 9.05], [6.64, 6.61, 9.05], [0.79, 4.69, 9.93], [4.3, 6.56, 9.93], [4.02, 2.74, 10.18], [0.52, 1.01, 10.18], [1.76, 2.82, 11.06], [5.26, 0.93, 11.06], [2.02, 6.49, 11.13], [5.53, 4.76, 11.13], [4.12, 3.22, 12.64], [0.61, 0.53, 12.64], [1.83, 6.92, 12.69], [5.33, 4.34, 12.69], [6.6, 3.47, 13.27], [3.09, 0.28, 13.27], [1.92, 2.6, 13.49], [5.43, 1.15, 13.49], [1.59, 5.65, 13.65], [5.09, 5.61, 13.65], [0.29, 1.86, 15.28], [3.79, 1.89, 15.28], [6.96, 4.91, 15.44], [3.46, 6.35, 15.44], [2.29, 4.03, 15.66], [5.79, 7.22, 15.66], [0.05, 0.58, 16.23], [3.55, 3.17, 16.23], [4.77, 4.28, 16.29], [1.26, 6.97, 16.29], [6.86, 0.99, 17.81], [3.36, 2.76, 17.81], [0.12, 4.7, 17.87], [3.62, 6.55, 17.87], [4.86, 4.69, 18.76], [1.36, 6.57, 18.76], [1.06, 2.82, 18.96], [4.57, 0.94, 18.96], [5.81, 2.8, 19.86], [2.3, 0.95, 19.86], [6.07, 6.51, 19.91], [2.57, 4.74, 19.91], [1.16, 3.22, 21.44], [4.66, 0.53, 21.44], [5.88, 6.92, 21.49], [2.37, 4.34, 21.49], [3.64, 3.47, 22.07], [0.13, 0.28, 22.07], [5.97, 2.6, 22.28], [2.47, 1.15, 22.28], [5.64, 5.65, 22.44], [2.13, 5.61, 22.44], [4.34, 1.86, 24.07], [0.83, 1.89, 24.07], [4.0, 4.91, 24.23], [0.5, 6.35, 24.23], [6.34, 4.03, 24.45], [2.83, 7.22, 24.45], [4.1, 0.58, 25.03], [0.59, 3.17, 25.03], [1.8, 4.28, 25.08], [5.31, 6.97, 25.08], [3.9, 1.01, 26.6], [0.4, 2.75, 26.6], [4.17, 4.67, 26.67], [0.67, 6.57, 26.67], [1.9, 4.73, 27.54], [5.4, 6.51, 27.54], [5.12, 2.81, 27.82], [1.62, 0.94, 27.8], [2.81, 2.85, 28.69], [6.32, 0.89, 28.67], [3.15, 6.62, 28.66], [6.66, 4.62, 28.7], [5.12, 3.33, 30.31], [1.63, 0.4, 30.28], [2.94, 6.89, 30.29], [6.44, 4.34, 30.33], [0.55, 3.28, 30.89], [4.08, 0.41, 30.86], [2.87, 3.06, 30.98], [6.4, 0.68, 30.97], [2.76, 5.43, 30.95], [6.3, 5.79, 31.02], [6.71, 3.99, 54.52], [6.71, 3.91, 52.85], [6.71, 2.17, 52.55], [1.45, 4.14, 52.2], [6.71, 0.31, 50.19], [1.45, 2.29, 49.84], [1.46, 0.56, 49.53], [1.46, 0.47, 47.87], [6.72, 2.36, 47.15], [6.72, 2.43, 45.48], [6.72, 0.41, 45.18], [1.46, 2.17, 44.84], [6.71, 2.25, 42.93], [1.45, 4.01, 42.59], [1.45, 1.99, 42.29], [1.45, 2.06, 40.62], [6.7, 3.93, 39.92], [6.74, 3.82, 38.26], [7.01, 2.08, 38.02], [1.45, 4.3, 37.59], [6.74, 0.47, 35.78], [1.77, 2.17, 35.54], [1.48, 0.5, 35.05], [1.32, 0.68, 33.38], [6.71, 0.24, 54.52], [6.71, 0.16, 52.85], [6.71, 5.92, 52.55], [1.45, 0.39, 52.2], [6.71, 4.07, 50.19], [1.45, 6.04, 49.84], [1.46, 4.31, 49.53], [1.46, 4.22, 47.87], [6.72, 6.11, 47.15], [6.72, 6.19, 45.48], [6.72, 4.16, 45.18], [1.46, 5.92, 44.84], [6.71, 6.0, 42.93], [1.45, 0.26, 42.59], [1.45, 5.74, 42.29], [1.45, 5.81, 40.62], [6.7, 0.18, 39.92], [6.7, 0.08, 38.25], [6.47, 5.85, 37.95], [1.48, 0.02, 37.57], [6.74, 3.71, 35.6], [1.17, 5.94, 35.02], [1.48, 4.2, 35.06], [1.7, 3.82, 33.44], [3.21, 3.99, 54.52], [3.21, 3.91, 52.85], [3.21, 2.17, 52.55], [4.96, 4.14, 52.2], [3.21, 0.31, 50.19], [4.96, 2.29, 49.84], [4.96, 0.56, 49.53], [4.97, 0.47, 47.87], [3.21, 2.36, 47.15], [3.21, 2.43, 45.48], [3.21, 0.41, 45.18], [4.97, 2.17, 44.84], [3.2, 2.25, 42.93], [4.96, 4.01, 42.59], [4.96, 1.99, 42.29], [4.96, 2.06, 40.62], [3.2, 3.93, 39.92], [3.19, 3.84, 38.25], [2.97, 2.09, 37.98], [4.98, 3.79, 37.59], [3.22, 7.42, 35.52], [4.65, 2.18, 35.39], [4.99, 0.48, 35.08], [5.21, 0.52, 33.42], [3.21, 0.24, 54.52], [3.21, 0.16, 52.85], [3.21, 5.92, 52.55], [4.96, 0.39, 52.2], [3.21, 4.07, 50.19], [4.96, 6.04, 49.84], [4.96, 4.31, 49.53], [4.97, 4.22, 47.87], [3.21, 6.11, 47.15], [3.21, 6.19, 45.48], [3.21, 4.16, 45.18], [4.97, 5.92, 44.84], [3.2, 6.0, 42.93], [4.96, 0.26, 42.59], [4.96, 5.74, 42.29], [4.96, 5.81, 40.62], [3.2, 0.18, 39.92], [3.23, 0.07, 38.26], [3.51, 5.83, 38.02], [4.95, 0.52, 37.6], [3.23, 4.3, 35.76], [5.26, 5.93, 35.21], [4.99, 4.19, 35.04], [4.83, 3.96, 33.39]], "largest_force_eV_per_A": 0.087}, "notes_on_the_results": {"warnings": ["The slab of La₂SiO₅ carries a field, by which its levels are put 0.19 eV higher at the interface than in its middle. The values are less sure for that.", "The joined cell has next to no gap in r²SCAN, so the offsets depend on how the states there are filled."]}, "run_times": ["structure search with the learned potential PET-MAD and D3 (192 atoms): 773 s on 16 vCPUs (AMD EPYC).", "r²SCAN+rVV10 potentials and edges of a bulk crystal in our DFT code, 2 runs (16 to 32 atoms): 6 to 19 s each on 16 vCPUs (AMD EPYC, Intel Xeon).", "HSE06 band edges of a bulk crystal in our DFT code (32 atoms): 12 s on 60 vCPUs (AMD EPYC).", "HSE06 band edges of a bulk crystal in our DFT code (16 atoms): 13 s on 16 vCPUs (Intel Xeon).", "r²SCAN+rVV10 relaxation of a slab in our DFT code, 3 runs (96 to 192 atoms): 97 to 1,118 s each on 16 vCPUs (AMD EPYC).", "r²SCAN+rVV10 single point of a slab in our DFT code, 3 runs (96 to 192 atoms): 70 to 433 s each on 16 vCPUs (AMD EPYC)."]}